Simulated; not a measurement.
{"series": "Single impacts of Ar on Si(111), with one H on each top Si atom, after 5.2 exchanges per nm² of H for F, along the normal, aimed at a point 0.1 Å from the highest Si atom", "what_changes": "the impact's energy", "about": "These values are gathered from the members' own records, and the series may have further members that aren't given here. A pair of members is compared in the methods that have both. The methods disagree on it if two put it in opposite orders, each by more than any stated margin, and it's otherwise too close to tell if one is within that margin. Signs are counted likewise. A percentage is null where the mean size is within the margin. Agreement between methods doesn't show that they're right.", "quantities": [{"quantity": "the share of its energy that the projectile takes away, in %", "methods_and_checks": ["Each value is from one trajectory of a neutral atom into a slab at rest, by Born–Oppenheimer dynamics in VASP in the functional that is named. It hasn't been checked against measurements. The periodic cells are small, which can change what leaves and the damage. Such cells were tested against much larger ones with Ar, on a learned potential. Where either cell lost an atom off its top, both lost as many in about 70%. The counts of broken bonds differed by 28% of their mean. Bonds are judged by distance."], "members": [{"member": "25 eV", "note": "In r²SCAN: The Ar is reflected, and keeps 1.80 eV (7.2% of its energy). Knocked off the top: H. Once relaxed, atoms of the slab that have moved by over 1 Å: 1 Si (it began level with the host's top). The furthest move is 4.51 Å. Bonds between its remaining atoms that are broken: 3 Si–Si. New ones: 7 Si–Si (2.38 to 2.73 Å).", "r²SCAN": 7.2}, {"member": "50 eV", "note": "In r²SCAN: The Ar is reflected, and keeps 2.29 eV (4.6% of its energy). Knocked off the top: H. Once relaxed, atoms of the slab that have moved by over 1 Å: 2 Si (the deepest began 7.1 Å beneath the host's top), of which 1 took a like atom's place. The furthest move is 6.98 Å. Bonds between its remaining atoms that are broken: 5 Si–Si. New ones: 9 Si–Si (2.34 to 2.68 Å). Its own record lists a doubt.", "r²SCAN": 4.6}]}, {"quantity": "the projectile's greatest depth beneath the host's highest atom, in Å", "methods_and_checks": ["Each value is from one trajectory of a neutral atom into a slab at rest, by Born–Oppenheimer dynamics in VASP in the functional that is named. It hasn't been checked against measurements."], "members": [{"member": "25 eV", "r²SCAN": 0.0}, {"member": "50 eV", "note": "Its own record lists a doubt.", "r²SCAN": 1.41}]}, {"quantity": "the greatest kinetic energy of any of the slab's atoms, in eV", "methods_and_checks": ["Each value is from one trajectory of a neutral atom into a slab at rest, by Born–Oppenheimer dynamics in VASP in the functional that is named. It hasn't been checked against measurements."], "members": [{"member": "25 eV", "r²SCAN": 7.16}, {"member": "50 eV", "note": "Its own record lists a doubt.", "r²SCAN": 21.96}]}, {"quantity": "the potential energy at the step with the greatest force on the projectile, in eV", "methods_and_checks": ["Single points in VASP on structures from one r²SCAN trajectory for each member, counted from the slab at rest and the projectile far away. All the methods share those structures, and what an impact leaves is partly chance, so their agreement doesn't make a jump between members a trend. No such energy has been checked against a measurement."], "members": [{"member": "25 eV", "r²SCAN": 7.43, "r²SCAN+rVV10": 7.32, "PBEsol": 7.01, "RPBE": 7.58}, {"member": "50 eV", "note": "Its own record lists a doubt.", "r²SCAN": 12.37, "r²SCAN+rVV10": 12.25, "PBEsol": 11.81, "RPBE": 12.5}], "agreement": {"margin": 0.2, "all methods": {"on_each_member's_sign": {"agree": 2, "disagree": 0}, "on_each_pair's_order": {"agree": 1, "disagree": 0}}, "r²SCAN+rVV10 against r²SCAN": {"on_each_member's_sign": {"agree": 2, "disagree": 0}, "on_each_pair's_order": {"agree": 1, "disagree": 0}, "mean_difference": -0.115, "mean_absolute_difference_as_percent_of_the_mean_size": 1.2, "mean_absolute_difference_in_changes_between_members_as_percent_of_their_mean_size": 0.2}, "PBEsol against r²SCAN": {"on_each_member's_sign": {"agree": 2, "disagree": 0}, "on_each_pair's_order": {"agree": 1, "disagree": 0}, "mean_difference": -0.49, "mean_absolute_difference_as_percent_of_the_mean_size": 4.9, "mean_absolute_difference_in_changes_between_members_as_percent_of_their_mean_size": 2.8}, "RPBE against r²SCAN": {"on_each_member's_sign": {"agree": 2, "disagree": 0}, "on_each_pair's_order": {"agree": 1, "disagree": 0}, "mean_difference": 0.14, "mean_absolute_difference_as_percent_of_the_mean_size": 1.4, "mean_absolute_difference_in_changes_between_members_as_percent_of_their_mean_size": 0.4}}}, {"quantity": "the lasting energy of the relaxed slab and of all that left it, in eV", "methods_and_checks": ["Single points in VASP on structures from one r²SCAN trajectory for each member, counted from the slab at rest and the projectile far away. All the methods share those structures, and what an impact leaves is partly chance, so their agreement doesn't make a jump between members a trend. No such energy has been checked against a measurement. The periodic cells are small, which can change what leaves and the damage. Such cells were tested against much larger ones with Ar, on a learned potential. Where either cell lost an atom off its top, both lost as many in about 70%. The counts of broken bonds differed by 28% of their mean. Bonds are judged by distance."], "members": [{"member": "25 eV", "note": "One k-point couples the damage to its periodic images, so each method's value includes +0.10 eV, by which a shifted 2×2 mesh changes r²SCAN's on the same structures.", "r²SCAN": 9.15, "r²SCAN+rVV10": 9.08, "PBEsol": 7.9, "RPBE": 8.23}, {"member": "50 eV", "note": "One k-point couples the damage to its periodic images, so each method's value includes +0.30 eV, by which a shifted 2×2 mesh changes r²SCAN's on the same structures. Its own record lists a doubt.", "r²SCAN": 9.9, "r²SCAN+rVV10": 9.84, "PBEsol": 8.62, "RPBE": 8.99}], "agreement": {"margin": 0.3, "all methods": {"on_each_member's_sign": {"agree": 2, "disagree": 0}, "on_each_pair's_order": {"agree": 1, "disagree": 0}}, "r²SCAN+rVV10 against r²SCAN": {"on_each_member's_sign": {"agree": 2, "disagree": 0}, "on_each_pair's_order": {"agree": 1, "disagree": 0}, "mean_difference": -0.065, "mean_absolute_difference_as_percent_of_the_mean_size": 0.7, "mean_absolute_difference_in_changes_between_members_as_percent_of_their_mean_size": 1.3}, "PBEsol against r²SCAN": {"on_each_member's_sign": {"agree": 2, "disagree": 0}, "on_each_pair's_order": {"agree": 1, "disagree": 0}, "mean_difference": -1.27, "mean_absolute_difference_as_percent_of_the_mean_size": 13.3, "mean_absolute_difference_in_changes_between_members_as_percent_of_their_mean_size": 4.0}, "RPBE against r²SCAN": {"on_each_member's_sign": {"agree": 2, "disagree": 0}, "on_each_pair's_order": {"agree": 1, "disagree": 0}, "mean_difference": -0.915, "mean_absolute_difference_as_percent_of_the_mean_size": 9.6, "mean_absolute_difference_in_changes_between_members_as_percent_of_their_mean_size": 1.3}}}]}